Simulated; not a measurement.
{"property": "ideal tensile strength", "host": "PtAl2", "host_structure": "fluorite-type", "load": "tension along [1 1 1]", "hydrostatic_pressure_GPa": 4, "series": ["The ideal strength of fluorite-type PtAl2 in tension along [1 1 1], by pressure"], "definition": "The crystal is stretched along [1 1 1], which is z, with its atoms and the other five stresses relaxed. The x axis is along [1 -1 0]. The pressure, which is negative in tension, is applied first and kept. Strains are from that state, and stresses are beyond it. The ideal strength is the first peak of the true stress against the engineering strain, along a path that keeps the cell's periodicity and the symmetry that the load leaves. It is an upper bound for a crystal with no defects, and real ones usually fail far below it.", "method": "r²SCAN, PBEsol and RPBE each relaxed the crystal and followed its own path, in VASP 6.6.1 (a patched build), in a cell of 3 atoms with 2,744 k-points and Methfessel–Paxton smearing of 0.2 eV. All values are from plane waves to 600 eV and the PAW datasets Pt_sv_GW and Al. Stresses were corrected for the basis's Pulay stress. An optimiser of ours relaxed whatever the load's symmetry leaves free, until what was left should change the stress by about 1% or 0.02 GPa, though a point, even the peak, can be some 6% high where the crystal is about to give way. The highest point was then nudged, within that symmetry, and relaxed again more tightly. A fall of under 2% or 0.12 GPa isn't counted as a peak. The peak is the highest calculated point, so its strain can be off by half a step, and its stress can be about 2% low. The runs had no spin, and at the highest stress a start from parallel moments found no lower state. r²SCAN's path was tested near its highest stress, and further back if it was unstable there. The test took the phonons by finite displacements (Phonopy), at the 8 wavevectors of a supercell of 24 atoms with 200 k-points, and long waves in every direction from the elastic constants under that stress. It misses instabilities at other wavevectors, and any that has healed by that strain. Wavevectors are in the conventional cell's reciprocal vectors. There is no spin–orbit coupling, zero-point motion or temperature.", "known_errors": "Values of this sort haven't been checked against measurements. In a sample of cases, a finer k-mesh with less smearing moved most peaks by under 1%, but several metals' by up to 7%. Where a curve pauses, the mesh can also decide whether that pause counts as the first peak, and so change the value severalfold. Single points in a second code, our DFT code, on the same structures gave most peak stresses within 2%, and all over 1 GPa within 6%. A metal's first slope is less certain than its peak. ", "peak_stress_GPa": {"r2SCAN": 22.1, "PBEsol": 20.4, "RPBE": 18.5}, "agreement": "The methods span 3.6 GPa, or 18% of their mean size.", "strain_at_the_peak_percent": {"r2SCAN": 33.8, "PBEsol": 32.5, "RPBE": 32.5}, "how_the_path_ends": {"r2SCAN, PBEsol and RPBE": "The stress passes through a smooth peak."}, "earlier_instability": "In r²SCAN the path becomes unstable at no more than 12.5% strain and 12.8 GPa, which is 58% of its highest stress, by a long elastic wave that runs along about (1, 0, 0) in x, y and z and moves the atoms along (0, -1, -0.3). Beyond that the crystal would leave this path. It may fail there, or turn into a less symmetric form that carries more, which wasn't followed.", "unstrained_crystal": {"space_group": "Fm-3m (225)", "conventional_cell_to_which_the_indices_refer": {"r2SCAN": {"a_ang": 5.847}, "PBEsol": {"a_ang": 5.843}, "RPBE": {"a_ang": 5.917}}, "structure_r2SCAN": {"cell_ang": [[-2.067, -1.194, 3.376], [2.067, -1.194, 3.376], [0.0, 2.387, 3.376]], "atoms_ang": ["Pt 0.000 0.000 0.000", "Al 0.000 0.000 2.532", "Al 0.000 0.000 7.596"]}}, "path_r2SCAN": {"columns": ["strain_percent", "stress_GPa", "enthalpy_meV_per_atom", "volume_change_percent", "strain_along_x_percent", "strain_along_y_percent", "the_Pt–Al_bond_that_stretches_most_ang"], "rows": ["0.0 | 0.03 | 0.0 | 0.0 | 0.0 | 0.0 | 2.532", "1.0 | 1.38 | 0.7 | 0.3 | -0.4 | -0.4 | 2.543", "2.5 | 3.19 | 4.3 | 0.6 | -0.9 | -0.9 | 2.561", "5.0 | 6.33 | 16.3 | 1.3 | -1.8 | -1.8 | 2.594", "7.5 | 9.14 | 35.6 | 1.9 | -2.7 | -2.7 | 2.629", "10.0 | 11.3 | 60.4 | 2.3 | -3.6 | -3.6 | 2.665", "12.5 | 12.8 | 89.3 | 2.5 | -4.5 | -4.5 | 2.702", "15.0 | 14.6 | 121.4 | 3.0 | -5.4 | -5.4 | 2.75", "17.5 | 16.1 | 156.9 | 3.4 | -6.2 | -6.2 | 2.801", "20.0 | 17.0 | 194.5 | 3.9 | -7.0 | -7.0 | 2.854", "22.5 | 18.4 | 233.8 | 4.7 | -7.6 | -7.6 | 2.916", "25.0 | 19.8 | 276.0 | 5.5 | -8.1 | -8.1 | 2.981", "27.5 | 20.9 | 320.4 | 6.5 | -8.6 | -8.6 | 3.048", "30.0 | 21.5 | 366.4 | 7.8 | -9.0 | -9.0 | 3.125", "32.5 | 21.9 | 413.1 | 9.0 | -9.3 | -9.3 | 3.202", "33.8 | 22.1 | 437.7 | 9.7 | -9.5 | -9.5 | 3.241", "35.0 | 22.0 | 460.0 | 10.3 | -9.6 | -9.6 | 3.279", "36.2 | 21.2 | 483.0 | 10.7 | -9.8 | -9.8 | 3.315", "37.5 | 20.0 | 504.7 | 10.7 | -10.3 | -10.3 | 3.343"]}, "tests_of_stability_r2SCAN": {"columns": ["strain_percent", "lowest_phonon", "stiffness_of_the_softest_long_wave_GPa"], "rows": ["12.5 | 0.26 THz at q = (0.5, 0.5, -0.5) | -0.8", "15.0 | 0.83i THz at q = (0.5, 0.5, -0.5) | -2.8", "17.5 | 1.17i THz at q = (0.5, 0.5, -0.5) | -1.1", "20.0 | 2.08i THz at q = (0.5, 0.5, -0.5) | -2.3", "30.0 | 3.65i THz at q = (0.5, 0.5, -0.5) | -14.1"]}, "path_PBEsol_strain_percent_and_stress_GPa": "0.0 0.01; 1.0 1.3; 2.5 3.05; 5.0 5.93; 7.5 8.53; 10.0 10.6; 12.5 12.1; 15.0 13.5; 17.5 14.7; 20.0 15.7; 22.5 17.0; 25.0 18.3; 27.5 19.2; 30.0 19.9; 32.5 20.4; 35.0 19.8", "path_RPBE_strain_percent_and_stress_GPa": "0.0 0.0; 1.0 1.2; 2.5 2.8; 5.0 5.52; 7.5 7.89; 10.0 9.85; 12.5 11.2; 15.0 12.5; 17.5 13.6; 20.0 14.4; 22.5 15.5; 25.0 16.6; 27.5 17.5; 30.0 18.1; 32.5 18.5; 35.0 18.1", "at_the_highest_stress_r2SCAN": {"space_group": "R-3m (166)", "stresses_xx_yy_zz_yz_xz_xy_GPa_tension_positive": [0.01, 0.01, 22.1, 0.0, 0.0, 0.0], "bonds_in_the_cell_with_their_lengths_unstrained_and_here_ang": ["2 Pt–Al: 2.53 to 3.24", "3 Al–Al: 2.92 to 3.35", "3 Al–Al: 2.92 to 2.92", "6 Pt–Al: 2.53 to 2.51"], "structure": {"cell_ang": [[-1.872, -1.081, 4.517], [1.872, -1.081, 4.517], [0.0, 2.161, 4.517]], "atoms_ang": ["Pt 0.000 0.000 0.000", "Al 0.000 0.000 3.241", "Al 0.000 0.000 10.311"]}}, "run_times": ["r²SCAN relaxation of the crystal, in VASP, 2 runs (3 atoms): 113 to 270 s each on 16 vCPUs (AMD EPYC, Intel Xeon).", "r²SCAN relaxations along the path, in VASP, 3 runs (3 atoms): 312 to 1,254 s each on 16 vCPUs (AMD EPYC).", "r²SCAN single point at the peak, and a trial of moments, in VASP (3 atoms): 341 s on 16 vCPUs (AMD EPYC).", "r²SCAN phonons and stiffness of the unstrained crystal, in VASP (24 atoms): 1,418 s on 32 vCPUs (AMD EPYC).", "r²SCAN phonons and stiffness of the strained crystal, in VASP, 5 runs (24 atoms): 2,400 to 3,711 s each on 32 vCPUs (AMD EPYC, Intel Xeon).", "PBEsol relaxation of the crystal, in VASP (3 atoms): 39 s on 16 vCPUs (Intel Xeon).", "PBEsol relaxations along the path, in VASP (3 atoms): 486 s on 16 vCPUs (AMD EPYC).", "RPBE relaxation of the crystal, in VASP (3 atoms): 36 s on 16 vCPUs (AMD EPYC).", "RPBE relaxations along the path, in VASP (3 atoms): 676 s on 16 vCPUs (AMD EPYC)."]}